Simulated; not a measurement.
{"property": "how strain changes a point defect's energies", "host": "α-Al2O3", "formula": "Al2O3", "defect": "Cl on a site of O paired with a vacancy of Al", "symbol": "Cl_O–v_Al", "method": "Plane-wave PAW DFT, in a supercell of 190 sites with one k-point away from Γ, Gaussian smearing of 0.01 eV and no symmetry, at 0 K and without vibrations, dispersion or spin–orbit coupling. Each charge starts from its own lowest site, structure and spin, which a search of many sites, rebonded shapes and random moves had found in r²SCAN and HSE06, without strain and with an older build. HSE06 relaxed the atoms to 0.005 eV/Å without strain, and to 0.01 at each strain of the series. DD-r²SCAN and r²SCAN each moved the atoms again, without strain. Each method has its own lattice and elastic constants, and its cutoff's middle is 510 eV in HSE06, 570 eV in DD-r²SCAN and 570 eV in r²SCAN. DD-r²SCAN is a dielectric-dependent global hybrid on r²SCAN, whose 32.2% of exact exchange is the inverse of r²SCAN's optical permittivity. G₀W₀ gives only the slope of the host's gap, on r²SCAN's orbitals and lattice and among 4×4×4 k-points. Each relaxed cell was searched for lower electronic states, with an open shell's net spin held. A strained one starts from the unstrained structure and magnetic order, so another form may come lower under strain. Dipoles come from the stress less the perfect supercell's, averaged over the defect's own symmetry. Charged formation energies have Kumagai and Oba's correction, with r²SCAN's static permittivity and its slope in the strain. Their dipoles take the band edge's own slope, in place of the program's estimated offset.", "known_error": "Against measurements, and as a share of their mean size, HSE06 missed the volumes of 12 dopants in Si, Ge, GaAs and diamond by 20% on average, the pressure shifts of 16 levels in Si, Ge, GaAs and InP by 19%, and the traceless dipoles of 6 defects in Si and diamond by 26%, with every clear sign right. Most of those levels' shifts are largely the band's own. No other host was checked, and so no oxide or nitride.", "definitions": "Strain and stress are positive in tension. The conventional cell's a lies along x and its b in the plane of x and y, and tensors are listed as xx, yy, zz, yz, xz and xy. The elastic dipole is minus the formation energy's slope in the strain, with the atoms' chemical potentials fixed. The relaxation volume is that energy's slope in the pressure, where 1 Å³ is 6.24 meV/GPa. It's the crystal's change of volume at a fixed number of sites. An atom's listed neighbours are only its nearest, and may leave out bonds that are over about a tenth longer. So these volumes and the series leave out the new site that a vacancy's atom may take elsewhere, which its formation volume and enthalpy would include. A charged defect's values depend on where its electrons go, and have the Fermi level tied to the valence band's top unless they name the conduction band. Where a strain splits either edge, dipoles and slopes take its mean, while the series takes the highest valence state and the lowest conduction one. Under biaxial strain the crystal is a film on the named plane with a free face, and under uniaxial stress a bar along the named direction with free sides, both by linear elasticity. Slopes are for the printed orientation under each equivalent plane or direction. The series takes at each sign the one that lowers the energy most, as if the defect could turn. Each charge is oriented and turned by itself, so the difference of two charges' printed slopes needn't be a level's. The values hold only for the printed form and its copies under the host's symmetry. Any form on an unlike site or along an unlike bond wasn't strained, though it can lie close in energy and have slopes of the other sign.", "notes": ["At the charge 0: Another spin lay close in the search, so the spin is uncertain.", "By the search it can also take the charge +1, +2 and +3, at which it wasn't strained.", "All the methods share a supercell and k-point that needn't have the host's symmetry. Where an unpaired electron has nearly equal orbitals to choose from, that can pick one or turn the dipole."], "host_crystal": {"space_group": "R-3c", "a_b_c_Å": {"HSE06": [4.753, 4.753, 12.98], "DD-r²SCAN": [4.719, 4.719, 12.89], "r²SCAN": [4.759, 4.759, 12.996]}, "volume_per_atom_Å3": {"HSE06": 8.46, "DD-r²SCAN": 8.29, "r²SCAN": 8.5}, "bulk_modulus_GPa": {"HSE06": 258, "DD-r²SCAN": 277, "r²SCAN": 255}, "elastic_constants_in_HSE06_GPa": {"C11": 500, "C12": 166, "C13": 121, "C14": 21, "C24": -21, "C33": 503, "C44": 150, "C56": 21, "C66": 167}, "band_gap_eV": {"HSE06": 8.17, "DD-r²SCAN": 10.51, "r²SCAN": 7.15}, "gap_under_pressure_meV_per_GPa": {"HSE06": 51.3, "DD-r²SCAN": 50.2, "r²SCAN": 49.6, "G₀W₀": 56.8}, "dipole_to_add_per_unit_charge_for_the_conduction_band_in_HSE06_eV": [17.6, 17.6, 5.3, 0.0, 0.0, 0.0]}, "states": [{"charge": 0, "net_spin_μB": 0, "structure_in_HSE06": {"point_group_within_0.1_Å": "1", "in_words": "One Cl lies between the sites, with 1 O at 1.66 Å and 2 Al at 2.38 to 2.40 Å. A site of O, which in the perfect crystal has 4 neighbours at a mean 1.91 Å, is empty, with 3 Al at 2.09 to 2.15 Å from its middle. A site of Al, which in the perfect crystal has 6 neighbours at a mean 1.91 Å, is empty, with 5 O at 1.85 to 2.25 Å from its middle. The host's other largest moves are O by 0.33 Å.", "nearest_atoms_Å": ["Cl 0.16 -0.22 0.08", "O 0.01 -1.17 1.44", "O -1.92 1.53 -0.50", "O -2.37 0.05 1.83", "Al 1.51 -1.53 -1.41", "Al 1.55 1.53 -1.86", "O -1.71 -1.69 -0.53", "Al 1.45 1.54 1.04", "O -0.09 1.45 1.94"]}, "Bader_charges_and_volumes_in_HSE06": "Cl +0.10 e and 15.5 Å³; the perfect host's Al +2.59 e and 3.1 Å³; the perfect host's O -1.72 e and 12.0 Å³", "elastic_dipole_eV": {"HSE06": [8.1, 22.0, 12.1, 8.4, 2.2, 3.1], "DD-r²SCAN": [8.4, 23.2, 12.5, 8.9, 2.3, 3.4], "r²SCAN": [7.8, 21.5, 11.5, 8.1, 2.2, 3.1]}, "relaxation_volume_Å3": {"HSE06": 8.7, "DD-r²SCAN": 8.5, "r²SCAN": 8.5}, "slopes_of_the_formation_energy": {"meV_per_%_of_biaxial_strain": {"(0 0 1)": {"HSE06": -243, "DD-r²SCAN": -256, "r²SCAN": -238}}, "meV_per_%_of_strain_under_uniaxial_stress": {"[1 0 0]": {"HSE06": 21, "DD-r²SCAN": 22, "r²SCAN": 20}, "[0 1 0]": {"HSE06": -106, "DD-r²SCAN": -112, "r²SCAN": -105}, "[1 1 0]": {"HSE06": -170, "DD-r²SCAN": -181, "r²SCAN": -167}}}}, {"charge": -1, "net_spin_μB": 1, "structure_in_HSE06": {"point_group_within_0.04_Å": "1", "in_words": "One Cl has 3 Al at 2.18 to 2.36 Å, and lies 0.45 Å from a site of O, which in the perfect crystal has 4 neighbours at a mean 1.91 Å. A site of Al, which in the perfect crystal has 6 neighbours at a mean 1.91 Å, is empty, with 1 Cl at 1.45 Å and 5 O at 2.03 to 2.18 Å from its middle. The largest moments, in μB, are 0.71 on O.", "nearest_atoms_Å": ["Cl 0.62 -0.02 -0.38", "O -1.65 1.52 -0.51", "O -1.42 -1.67 -0.49", "O -2.13 0.00 1.81", "O 0.15 -1.37 1.87", "Al 1.82 -1.52 -1.40", "O 0.19 1.38 1.88", "Al 1.71 1.46 1.00", "Al 1.78 1.44 -1.83"]}, "Bader_charges_and_volumes_in_HSE06": "Cl -0.81 e and 17.9 Å³", "elastic_dipole_eV": {"HSE06": [12.5, 21.7, 13.8, 1.9, 1.1, -2.5], "DD-r²SCAN": [13.2, 23.3, 14.6, 1.9, 1.4, -2.7], "r²SCAN": [9.7, 21.9, 12.0, 2.3, 1.1, -1.1]}, "relaxation_volume_Å3": {"HSE06": 9.9, "DD-r²SCAN": 9.8, "r²SCAN": 9.1}, "relaxation_volume_with_the_Fermi_level_at_the_conduction_band_Å3": {"HSE06": 1.7, "DD-r²SCAN": 1.8, "r²SCAN": 1.1}, "slopes_of_the_formation_energy": {"meV_per_%_of_biaxial_strain": {"(0 0 1)": {"HSE06": -275, "DD-r²SCAN": -295, "r²SCAN": -259}}, "meV_per_%_of_strain_under_uniaxial_stress": {"[1 0 0]": {"HSE06": -33, "DD-r²SCAN": -36, "r²SCAN": -8}, "[0 1 0]": {"HSE06": -158, "DD-r²SCAN": -171, "r²SCAN": -147}, "[1 1 0]": {"HSE06": -98, "DD-r²SCAN": -106, "r²SCAN": -120}}}}, {"charge": -2, "net_spin_μB": 0, "structure_in_HSE06": {"point_group_within_0.1_Å": "1", "in_words": "One Cl has 3 Al at 2.17 to 2.30 Å, and lies 0.38 Å from a site of O, which in the perfect crystal has 4 neighbours at a mean 1.91 Å. A site of Al, which in the perfect crystal has 6 neighbours at a mean 1.91 Å, is empty, with 1 Cl at 1.50 Å and 5 O at 2.04 to 2.19 Å from its middle.", "nearest_atoms_Å": ["Cl 0.65 0.00 -0.38", "O -1.67 1.51 -0.51", "O -1.43 -1.68 -0.51", "O -2.17 -0.01 1.83", "O 0.12 -1.37 1.87", "Al 1.78 -1.54 -1.40", "O 0.16 1.37 1.89", "Al 1.68 1.44 0.99", "Al 1.76 1.42 -1.82"]}, "Bader_charges_and_volumes_in_HSE06": "Cl -0.86 e and 17.8 Å³", "elastic_dipole_eV": {"HSE06": [17.6, 28.5, 9.2, 2.6, 1.1, 0.0], "DD-r²SCAN": [18.4, 30.0, 10.0, 2.8, 1.1, 0.0], "r²SCAN": [17.2, 28.2, 8.7, 2.6, 1.0, 0.0]}, "relaxation_volume_Å3": {"HSE06": 11.3, "DD-r²SCAN": 11.1, "r²SCAN": 11.1}, "relaxation_volume_with_the_Fermi_level_at_the_conduction_band_Å3": {"HSE06": -5.1, "DD-r²SCAN": -5.0, "r²SCAN": -4.8}, "slopes_of_the_formation_energy": {"meV_per_%_of_biaxial_strain": {"(0 0 1)": {"HSE06": -417, "DD-r²SCAN": -436, "r²SCAN": -413}}, "meV_per_%_of_strain_under_uniaxial_stress": {"[1 0 0]": {"HSE06": -70, "DD-r²SCAN": -73, "r²SCAN": -69}, "[0 1 0]": {"HSE06": -186, "DD-r²SCAN": -196, "r²SCAN": -186}, "[1 1 0]": {"HSE06": -182, "DD-r²SCAN": -192, "r²SCAN": -182}}}}], "levels": [{"transition": "(0/-1)", "above_the_valence_band_eV": {"HSE06": 1.71, "DD-r²SCAN": 2.47, "r²SCAN": 0.67}, "growth_of_its_distance_from_the_valence_band_meV_per_GPa": {"HSE06": 7, "DD-r²SCAN": 8, "r²SCAN": 4}, "growth_of_its_distance_from_the_conduction_band_meV_per_GPa": {"HSE06": 44, "DD-r²SCAN": 42, "r²SCAN": 46}}, {"transition": "(-1/-2)", "above_the_valence_band_eV": {"HSE06": 2.07, "DD-r²SCAN": 3.19, "r²SCAN": 1.42}, "growth_of_its_distance_from_the_valence_band_meV_per_GPa": {"HSE06": 9, "DD-r²SCAN": 8, "r²SCAN": 13}, "growth_of_its_distance_from_the_conduction_band_meV_per_GPa": {"HSE06": 43, "DD-r²SCAN": 42, "r²SCAN": 37}}], "agreement_of_the_methods": "Each of the defect's volumes and slopes has 3 methods. Of the 21 that aren't close to zero, they agree on every sign, and their range is a median 8% of the largest size. They agree on the order of the charges' volumes.", "series_in_HSE06": {"hydrostatic_pressure": {"volume_change_%": [-1.5, 0.0, 1.5], "pressure_GPa": [3.99, 0.0, -3.74], "band_gap_eV": [8.369, 8.17, 7.973], "charge_0": {"change_in_formation_energy_meV": [205, 0, -216], "mean_distance_from_Cl_to_its_1_nearest_O_Å": [1.661, 1.662, 1.663], "mean_distance_from_an_empty_site_of_Al_to_its_neighbours_less_any_that_has_left_its_site_Å": [2.038, 2.056, 2.074]}, "charge_-1": {"change_in_formation_energy_meV": [233, 0, -242], "mean_distance_from_Cl_to_its_3_nearest_Al_Å": [2.272, 2.278, 2.286], "mean_distance_from_an_empty_site_of_Al_to_its_neighbours_Å": [1.979, 1.998, 2.016]}, "charge_-2": {"change_in_formation_energy_meV": [268, 0, -275], "mean_distance_from_Cl_to_its_3_nearest_Al_Å": [2.229, 2.24, 2.25], "mean_distance_from_an_empty_site_of_Al_to_its_neighbours_Å": [1.992, 2.009, 2.026]}, "(0/-1)_above_the_valence_band_eV": [1.734, 1.706, 1.679], "(-1/-2)_above_the_valence_band_eV": [2.109, 2.074, 2.041]}, "biaxial_strain_on_(0 0 1)": {"strain_%": [-2.0, -1.0, 0.0, 1.0, 2.0], "stress_GPa": [-13.01, -6.29, 0.0, 5.88, 11.37], "volume_change_per_unit_strain": 1.52, "band_gap_eV": [8.594, 8.408, 8.17, 7.843, 7.519], "rise_of_the_valence_top_beyond_its_mean_slope_meV": [222, 88, 0, -2, -6], "charge_0": {"change_in_formation_energy_meV": [431, 229, 0, -256, -537], "mean_distance_from_Cl_to_its_1_nearest_O_Å": [1.659, 1.66, 1.662, 1.663, 1.664], "mean_distance_from_an_empty_site_of_Al_to_its_neighbours_less_any_that_has_left_its_site_Å": [2.021, 2.038, 2.056, 2.074, 2.093]}, "charge_-1": {"change_in_formation_energy_meV": [270, 173, 0, -286, -595], "mean_distance_from_Cl_to_its_3_nearest_Al_Å": [2.267, 2.272, 2.278, 2.285, 2.292], "mean_distance_from_an_empty_site_of_Al_to_its_neighbours_Å": [1.959, 1.978, 1.998, 2.017, 2.036]}, "charge_-2": {"change_in_formation_energy_meV": [347, 231, 0, -423, -858], "mean_distance_from_Cl_to_its_3_nearest_Al_Å": [2.216, 2.228, 2.24, 2.251, 2.262], "mean_distance_from_an_empty_site_of_Al_to_its_neighbours_Å": [1.976, 1.992, 2.009, 2.026, 2.044]}, "(0/-1)_above_the_valence_band_eV": [1.545, 1.65, 1.706, 1.675, 1.648], "(-1/-2)_above_the_valence_band_eV": [2.151, 2.132, 2.074, 1.938, 1.812]}, "uniaxial_stress_along_[1 0 0]_unless_another_is_named": {"strain_%": [-1.0, 0.0, 1.0], "stress_GPa": [-4.3, 0.0, 4.23], "volume_change_per_unit_strain": 0.53, "band_gap_eV": [8.242, 8.17, 8.053], "rise_of_the_valence_top_beyond_its_mean_slope_meV": [40, 0, 0], "charge_0": {"direction": ["[1 0 0]", null, "[1 1 0]"], "change_in_formation_energy_meV": [-24, 0, -175], "mean_distance_from_Cl_to_its_1_nearest_O_Å": [1.661, 1.662, 1.662], "mean_distance_from_an_empty_site_of_Al_to_its_neighbours_less_any_that_has_left_its_site_Å": [2.054, 2.056, 2.063]}, "charge_-1": {"direction": ["[1 0 0]", null, "[0 1 0]"], "change_in_formation_energy_meV": [-13, 0, -165], "mean_distance_from_Cl_to_its_3_nearest_Al_Å": [2.284, 2.278, 2.285], "mean_distance_from_an_empty_site_of_Al_to_its_neighbours_Å": [1.99, 1.998, 2.003]}, "charge_-2": {"direction": ["[1 0 0]", null, "[0 1 0]"], "change_in_formation_energy_meV": [-12, 0, -192], "mean_distance_from_Cl_to_its_3_nearest_Al_Å": [2.239, 2.24, 2.244], "mean_distance_from_an_empty_site_of_Al_to_its_neighbours_Å": [2.004, 2.009, 2.016]}, "(0/-1)_above_the_valence_band_eV": [1.717, 1.706, 1.715], "(-1/-2)_above_the_valence_band_eV": [2.075, 2.074, 2.048]}}, "run_times": ["HSE06 relaxation and search for lower states of the perfect supercell, in the DFT code (190 atoms): 35 s on one H200.", "HSE06 relaxation and search for lower states, in the DFT code, 3 runs (189 atoms): 26 to 27 s each on one H100.", "HSE06 relaxations and searches for lower states under strain of the perfect supercell, in the DFT code (190 atoms): 43 s on one H100.", "HSE06 relaxations and searches for lower states under strain of the perfect supercell, in the DFT code, 4 runs (190 atoms): 38 to 74 s each on one H200.", "HSE06 relaxations and searches for lower states under strain, in the DFT code, 3 runs (189 atoms): 155 to 235 s each on one H100.", "DD-r²SCAN relaxation and search for lower states of the perfect supercell, in the DFT code (190 atoms): 36 s on one H200.", "DD-r²SCAN relaxation and search for lower states, in the DFT code, 3 runs (189 atoms): 35 to 39 s each on one H100.", "r²SCAN relaxation and search for lower states of the perfect supercell, in the DFT code (190 atoms): 118 s on 8 vCPUs (AMD EPYC).", "r²SCAN relaxation and search for lower states, in the DFT code, 3 runs (189 atoms): 150 to 434 s each on 8 vCPUs (AMD EPYC 9755)."]}